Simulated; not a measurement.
{"series": "Wet etching by OH⁻, with 3 further water molecules: M–H with three M′H₃ groups", "what_changes": "the elements M and M′", "about": "These values are gathered from the members' own records, and the series may have further members that aren't given here. A pair of members is compared in the methods that have both. The methods disagree on it if two put it in opposite orders, each by more than any stated margin, and it's otherwise too close to tell if one is within that margin. Signs are counted likewise. A percentage is null where the mean size is within the margin. Agreement between methods doesn't show that they're right.", "quantities": [{"quantity": "the free-energy barrier at 25 °C, in kJ/mol, as the largest rise from the separate reactants, their complex or an intermediate", "methods_and_checks": ["Each cluster is a free molecule, whose name gives the bond that breaks after a dash, or as atoms 1 and 2 of its SMILES, and one step's rate isn't a film's etch rate. The functionals' values are def2-TZVPD single points by PySCF 2.15.1, in SMD water unless another continuum is named, on B3LYP-D4's structures, which a learned potential proposed, and with B3LYP-D4's vibrations. Any CCSD(T) is Psi4 1.11's DLPNO, with MP2's correction to the basis limit and ωB97M-V's solvation. The separate reactants are the cluster alone, and the etchant with its waters, each at 1 mol/L but for water, which is pure. Every method's barrier is along the path whose top is the lowest found by ωB97M-V, though it may start from a minimum beside that path, and every method's highest free energy is on that same path, which needn't be the lowest by the other methods. These calculations missed their check against measurements. ωB97M-V's barriers are 13 kJ/mol (17%) off on average for molecules in water, and order 49 of 53 clearly different pairs rightly, but its differences are about as far off as the measured ones are large. Against films' etch rates it's 27 kJ/mol (30%) off for Si, Ge and their compounds, and 44 (54%) too low for metals' oxides. It orders only 24 of 35 clear pairs of films rightly, and wrongly makes nitride faster than silica in dilute HF, and Ge slower than Si in H₂O₂.", "Water's own path also runs in such a bath, so a barrier above water's doesn't mean that this etchant slows the step."], "members": [{"member": "Si(SiH₃)₃–H", "note": "Associative.", "ωB97M-V": 76.6, "PBE0-D3(BJ)": 70.6, "r²SCAN-D4": 64.7, "LC-ωPBE-D3(BJ)": 79.0, "CCSD(T)": 88.3, "ωB97M-V in C-PCM": 76.8}, {"member": "Si(GeH₃)₃–H", "note": "Associative.", "ωB97M-V": 78.4, "PBE0-D3(BJ)": 78.2, "r²SCAN-D4": 75.0, "LC-ωPBE-D3(BJ)": 87.1, "ωB97M-V in C-PCM": 74.6}, {"member": "Ge(SiH₃)₃–H", "note": "Direct.", "ωB97M-V": 125.5, "PBE0-D3(BJ)": 119.3, "r²SCAN-D4": 113.0, "LC-ωPBE-D3(BJ)": 130.2, "ωB97M-V in C-PCM": 128.5}, {"member": "Ge(GeH₃)₃–H", "note": "Direct. Its record lists a doubt.", "ωB97M-V": 128.1, "PBE0-D3(BJ)": 130.8, "r²SCAN-D4": 126.8, "LC-ωPBE-D3(BJ)": 136.2, "ωB97M-V in C-PCM": 136.8}], "agreement": {"margin": 4.0, "all methods": {"on_each_member's_sign": {"agree": 4, "disagree": 0}, "on_each_pair's_order": {"agree": 4, "disagree": 0, "too_close_to_tell": 2}}, "PBE0-D3(BJ) against ωB97M-V": {"on_each_member's_sign": {"agree": 4, "disagree": 0}, "on_each_pair's_order": {"agree": 4, "disagree": 0, "too_close_to_tell": 2}, "mean_difference": -2.42, "mean_absolute_difference_as_percent_of_the_mean_size": 3.7, "mean_absolute_difference_in_changes_between_members_as_percent_of_their_mean_size": 16.1}, "r²SCAN-D4 against ωB97M-V": {"on_each_member's_sign": {"agree": 4, "disagree": 0}, "on_each_pair's_order": {"agree": 4, "disagree": 0, "too_close_to_tell": 2}, "mean_difference": -7.27, "mean_absolute_difference_as_percent_of_the_mean_size": 7.1, "mean_absolute_difference_in_changes_between_members_as_percent_of_their_mean_size": 20.9}, "LC-ωPBE-D3(BJ) against ωB97M-V": {"on_each_member's_sign": {"agree": 4, "disagree": 0}, "on_each_pair's_order": {"agree": 4, "disagree": 0, "too_close_to_tell": 2}, "mean_difference": 5.97, "mean_absolute_difference_as_percent_of_the_mean_size": 5.8, "mean_absolute_difference_in_changes_between_members_as_percent_of_their_mean_size": 11.1}, "ωB97M-V in C-PCM against ωB97M-V": {"on_each_member's_sign": {"agree": 4, "disagree": 0}, "on_each_pair's_order": {"agree": 4, "disagree": 0, "too_close_to_tell": 2}, "mean_difference": 2.03, "mean_absolute_difference_as_percent_of_the_mean_size": 3.8, "mean_absolute_difference_in_changes_between_members_as_percent_of_their_mean_size": 20.0}}}, {"quantity": "the path's highest free energy above the separate reactants at 25 °C, in kJ/mol", "methods_and_checks": ["Each cluster is a free molecule, whose name gives the bond that breaks after a dash, or as atoms 1 and 2 of its SMILES, and one step's rate isn't a film's etch rate. The functionals' values are def2-TZVPD single points by PySCF 2.15.1, in SMD water unless another continuum is named, on B3LYP-D4's structures, which a learned potential proposed, and with B3LYP-D4's vibrations. Any CCSD(T) is Psi4 1.11's DLPNO, with MP2's correction to the basis limit and ωB97M-V's solvation. The separate reactants are the cluster alone, and the etchant with its waters, each at 1 mol/L but for water, which is pure. Every method's barrier is along the path whose top is the lowest found by ωB97M-V, though it may start from a minimum beside that path, and every method's highest free energy is on that same path, which needn't be the lowest by the other methods. These calculations missed their check against measurements. ωB97M-V's barriers are 13 kJ/mol (17%) off on average for molecules in water, and order 49 of 53 clearly different pairs rightly, but its differences are about as far off as the measured ones are large. Against films' etch rates it's 27 kJ/mol (30%) off for Si, Ge and their compounds, and 44 (54%) too low for metals' oxides. It orders only 24 of 35 clear pairs of films rightly, and wrongly makes nitride faster than silica in dilute HF, and Ge slower than Si in H₂O₂.", "Water's own path also runs in such a bath, so a barrier above water's doesn't mean that this etchant slows the step."], "members": [{"member": "Si(SiH₃)₃–H", "ωB97M-V": 76.6, "PBE0-D3(BJ)": 70.6, "r²SCAN-D4": 64.7, "LC-ωPBE-D3(BJ)": 79.0, "CCSD(T)": 88.3, "ωB97M-V in C-PCM": 76.8}, {"member": "Si(GeH₃)₃–H", "ωB97M-V": 78.4, "PBE0-D3(BJ)": 78.2, "r²SCAN-D4": 75.0, "LC-ωPBE-D3(BJ)": 87.1, "ωB97M-V in C-PCM": 74.6}, {"member": "Ge(SiH₃)₃–H", "ωB97M-V": 125.5, "PBE0-D3(BJ)": 119.3, "r²SCAN-D4": 113.0, "LC-ωPBE-D3(BJ)": 130.2, "ωB97M-V in C-PCM": 128.5}, {"member": "Ge(GeH₃)₃–H", "ωB97M-V": 128.1, "PBE0-D3(BJ)": 130.8, "r²SCAN-D4": 126.8, "LC-ωPBE-D3(BJ)": 136.2, "ωB97M-V in C-PCM": 136.8}], "agreement": {"margin": 4.0, "all methods": {"on_each_member's_sign": {"agree": 4, "disagree": 0}, "on_each_pair's_order": {"agree": 4, "disagree": 0, "too_close_to_tell": 2}}, "PBE0-D3(BJ) against ωB97M-V": {"on_each_member's_sign": {"agree": 4, "disagree": 0}, "on_each_pair's_order": {"agree": 4, "disagree": 0, "too_close_to_tell": 2}, "mean_difference": -2.42, "mean_absolute_difference_as_percent_of_the_mean_size": 3.7, "mean_absolute_difference_in_changes_between_members_as_percent_of_their_mean_size": 16.1}, "r²SCAN-D4 against ωB97M-V": {"on_each_member's_sign": {"agree": 4, "disagree": 0}, "on_each_pair's_order": {"agree": 4, "disagree": 0, "too_close_to_tell": 2}, "mean_difference": -7.27, "mean_absolute_difference_as_percent_of_the_mean_size": 7.1, "mean_absolute_difference_in_changes_between_members_as_percent_of_their_mean_size": 20.9}, "LC-ωPBE-D3(BJ) against ωB97M-V": {"on_each_member's_sign": {"agree": 4, "disagree": 0}, "on_each_pair's_order": {"agree": 4, "disagree": 0, "too_close_to_tell": 2}, "mean_difference": 5.97, "mean_absolute_difference_as_percent_of_the_mean_size": 5.8, "mean_absolute_difference_in_changes_between_members_as_percent_of_their_mean_size": 11.1}, "ωB97M-V in C-PCM against ωB97M-V": {"on_each_member's_sign": {"agree": 4, "disagree": 0}, "on_each_pair's_order": {"agree": 4, "disagree": 0, "too_close_to_tell": 2}, "mean_difference": 2.03, "mean_absolute_difference_as_percent_of_the_mean_size": 3.8, "mean_absolute_difference_in_changes_between_members_as_percent_of_their_mean_size": 20.0}}}]}